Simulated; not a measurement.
{"series": "Ordered monolayers: R = octadecyl; hydroxylated monoclinic HfO₂(-111), with 2.3 terminal OH and 2.3 bridging OH per nm²; 2.29 molecules per nm²", "what_changes": "the head", "about": "These values are gathered from the members' own records, and the series may have further members that aren't given here. A pair of members is compared in the methods that have both. The methods disagree on it if two put it in opposite orders, each by more than any stated margin, and it's otherwise too close to tell if one is within that margin. Signs are counted likewise. A percentage is null where the mean size is within the margin. Agreement between methods doesn't show that they're right.", "quantities": [{"quantity": "the energy of the equation, per molecule, in eV", "methods_and_checks": ["Plane-wave PAW DFT in VASP 6.6.1, at 0 K with no vibrations. rev-vdW-DF2 relaxed the structures, and r²SCAN+rVV10, optB88-vdW and BEEF-vdW are single points on those. These calculations missed our marks against measured monolayers, as their changes of work function are off by 69 to 87%, mostly too negative, and their energies are unchecked. A second, harder search of 55 random layers found a packing over 0.1 eV lower for 3 of them, by up to 0.3 eV (16%). It moved their changes of work function, which depend strongly on the packing, by about 0.14 eV (12%) on average, and by up to 1.6 eV."], "members": [{"member": "O–H* + R–Si(OH)₃ → O–Si(OH)₂R* + H₂O", "note": "Protons moved as it relaxed. In each cell the molecules have given 1 to the face, where by the equation they give none. The values are of the relaxed structure. Protons have made water of 1 of the face's own O in each cell, which stays in the layer. One of the face's O has moved by 1.3 Å under the layer, and the values include that change of the face.", "rev-vdW-DF2": -3.0, "r²SCAN+rVV10": -3.16, "optB88-vdW": -3.68, "BEEF-vdW": -2.39}, {"member": "O–H* + R–SiMe₂(NMe₂) → O–SiMe₂R* + HNMe₂", "rev-vdW-DF2": -2.35, "r²SCAN+rVV10": -2.47, "optB88-vdW": -3.09, "BEEF-vdW": -2.08}], "agreement": {"margin": 0.1, "all methods": {"on_each_member's_sign": {"agree": 2, "disagree": 0}, "on_each_pair's_order": {"agree": 1, "disagree": 0}}, "r²SCAN+rVV10 against rev-vdW-DF2": {"on_each_member's_sign": {"agree": 2, "disagree": 0}, "on_each_pair's_order": {"agree": 1, "disagree": 0}, "mean_difference": -0.14, "mean_absolute_difference_as_percent_of_the_mean_size": 5.2, "mean_absolute_difference_in_changes_between_members_as_percent_of_their_mean_size": 6.2}, "optB88-vdW against rev-vdW-DF2": {"on_each_member's_sign": {"agree": 2, "disagree": 0}, "on_each_pair's_order": {"agree": 1, "disagree": 0}, "mean_difference": -0.71, "mean_absolute_difference_as_percent_of_the_mean_size": 26.5, "mean_absolute_difference_in_changes_between_members_as_percent_of_their_mean_size": 9.2}, "BEEF-vdW against rev-vdW-DF2": {"on_each_member's_sign": {"agree": 2, "disagree": 0}, "on_each_pair's_order": {"agree": 1, "disagree": 0}, "mean_difference": 0.44, "mean_absolute_difference_as_percent_of_the_mean_size": 16.4, "mean_absolute_difference_in_changes_between_members_as_percent_of_their_mean_size": 52.3}}}, {"quantity": "the change of work function, in eV", "methods_and_checks": ["Plane-wave PAW DFT in VASP 6.6.1, at 0 K with no vibrations. rev-vdW-DF2 relaxed the structures, and r²SCAN+rVV10, optB88-vdW and BEEF-vdW are single points on those. These calculations missed our marks against measured monolayers, as their changes of work function are off by 69 to 87%, mostly too negative, and their energies are unchecked. A second, harder search of 55 random layers found a packing over 0.1 eV lower for 3 of them, by up to 0.3 eV (16%). It moved their changes of work function, which depend strongly on the packing, by about 0.14 eV (12%) on average, and by up to 1.6 eV."], "members": [{"member": "O–H* + R–Si(OH)₃ → O–Si(OH)₂R* + H₂O", "note": "Protons moved as it relaxed. In each cell the molecules have given 1 to the face, where by the equation they give none. The values are of the relaxed structure. Protons have made water of 1 of the face's own O in each cell, which stays in the layer. One of the face's O has moved by 1.3 Å under the layer, and the values include that change of the face.", "rev-vdW-DF2": -1.31, "r²SCAN+rVV10": -1.3, "optB88-vdW": -1.31, "BEEF-vdW": -1.28}, {"member": "O–H* + R–SiMe₂(NMe₂) → O–SiMe₂R* + HNMe₂", "rev-vdW-DF2": -0.37, "r²SCAN+rVV10": -0.35, "optB88-vdW": -0.37, "BEEF-vdW": -0.35}], "agreement": {"margin": 0.3, "all methods": {"on_each_member's_sign": {"agree": 2, "disagree": 0}, "on_each_pair's_order": {"agree": 1, "disagree": 0}}, "r²SCAN+rVV10 against rev-vdW-DF2": {"on_each_member's_sign": {"agree": 2, "disagree": 0}, "on_each_pair's_order": {"agree": 1, "disagree": 0}, "mean_difference": 0.015, "mean_absolute_difference_as_percent_of_the_mean_size": 1.8, "mean_absolute_difference_in_changes_between_members_as_percent_of_their_mean_size": 1.1}, "optB88-vdW against rev-vdW-DF2": {"on_each_member's_sign": {"agree": 2, "disagree": 0}, "on_each_pair's_order": {"agree": 1, "disagree": 0}, "mean_difference": 0.0, "mean_absolute_difference_as_percent_of_the_mean_size": 0.0, "mean_absolute_difference_in_changes_between_members_as_percent_of_their_mean_size": 0.0}, "BEEF-vdW against rev-vdW-DF2": {"on_each_member's_sign": {"agree": 2, "disagree": 0}, "on_each_pair's_order": {"agree": 1, "disagree": 0}, "mean_difference": 0.025, "mean_absolute_difference_as_percent_of_the_mean_size": 3.0, "mean_absolute_difference_in_changes_between_members_as_percent_of_their_mean_size": 1.1}}}]}